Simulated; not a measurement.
{"formula": "Zr3RhGa5", "space_group": "P-62m", "property": "orbital make-up of the electronic states", "method": {"name": "r²SCAN, with Löwdin's projections of the states", "program": "our DFT code", "known_error": "In our tests on 61 crystals, our DFT code and VASP agreed within 0.05 eV on a centre and 1 point on a share nine times in ten, but another choice of orbitals often changes a share by 10 to 60% of itself, and typically moves a centre by 0.1 eV, or by 0.3 for an early metal's d and 0.7 for a metal's p."}, "notes": ["Our DFT code projects the states on free atoms' orbitals, made orthogonal by Löwdin's method, and our own script averages over energy, so counts and shares are approximate.", "A shell's centre is the mean energy of the middle 80% of its filled states, over all its element's atoms, and its marks are the means around their 10% and 90% points. Its count includes its share of the bonds, so a formally empty shell has one too.", "Energies are from the Fermi level, and states are counted down to −12 eV, or −17 for Zr 4d, Ga 4s and Ga 4p. A shell may have gaps between its marks, so its centre is a mean and needn't be a level. Weight in a distant band can pull a mark far out, and the centre too.", "Densities of states are of both spins, and are converged to about 5%, except beside narrow peaks and in dips. Those at the Fermi level are averaged over about 0.1 eV, so beside a steep edge they take in its tail.", "The rest of the states lies in shells that aren't named, such as most elements' outer s, or in no orbital, as between the atoms. Most metals' empty p shells aren't projected on, so their neighbours' counts and shares take in part of that weight."], "structure": {"cell": {"a": 6.644, "c": 4.046}, "sites": [["Zr", "3f", 0.4119, 0, 0], ["Rh", "1a", 0, 0, 0], ["Ga", "2d", "1/3", "2/3", 0.5], ["Ga", "3g", 0.7546, 0, 0.5]], "relaxed_in": "r²SCAN", "starting_structure": "a guess, made by putting other elements into another crystal's structure, and relaxing or resizing it with learned potentials"}, "values": {"filled_shells": {"Zr 4d": {"electrons_per_atom": 3.0, "centre_eV": -2.49, "lower_mark_eV": -6.3, "upper_mark_eV": -0.5}, "Rh 4d": {"electrons_per_atom": 8.3, "centre_eV": -3.33, "lower_mark_eV": -4.9, "upper_mark_eV": -1.8}, "Ga 4s": {"electrons_per_atom": 1.0, "centre_eV": -7.63, "lower_mark_eV": -10.1, "upper_mark_eV": -3.7}, "Ga 4p": {"electrons_per_atom": 2.3, "centre_eV": -3.69, "lower_mark_eV": -8.1, "upper_mark_eV": -1.3}}, "states_at_the_fermi_level_per_eV_per_atom": 0.33, "mean_states_per_eV_per_atom_in_ranges_from_the_fermi_level": {"−1.5 to 0 eV": 0.35, "−0.3 to 0 eV": 0.32, "0 to 0.3 eV": 0.41, "0 to 1.5 eV": 0.56}, "shares_at_the_fermi_level_percent": {"Zr 4d": 69, "Ga 4p": 17, "Rh 4d": 9, "Ga 4s": 1, "the rest": 3}, "states_at_the_fermi_level_per_eV_per_atom_of_its_element": {"Zr 4d": 0.69, "Rh 4d": 0.26, "Ga 4s": 0.008, "Ga 4p": 0.1}}, "ground_state": {"method": "r²SCAN", "program": "our DFT code", "energy_above_hull_meV_per_atom": 0, "magnetic_order": "none"}, "notes_on_the_results": {"notes": ["Within 1.5 eV of the Fermi level the density of states, per eV and atom and averaged over about 0.1 eV, is highest (0.92) at +0.65 eV. It stays above half of that from +0.23 to +0.88 eV. Within 1.5 eV of the Fermi level it is lowest (0.22) at −0.50 eV."]}, "run_times": {"this_property": ["Our DFT code, r²SCAN single point with density of states (9 atoms, 324 k-points, 2,304-point k-mesh for the density of states): 27 s on 16 vCPUs (AMD EPYC)."]}}